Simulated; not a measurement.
{"formula": "Mg3PdO2(BO3)2", "space_group": "C2/m", "property": "effective masses", "method": {"name": "r²SCAN without spin–orbit coupling or phonons, as the bare bands' conductivity masses, averaged over each edge's carriers at 300 K", "program": "The DFT code and BoltzTraP2 26.3.1"}, "notes": ["A carrier's mass is the harmonic mean over directions.", "The distance to the next band is the least at one k-point, among the states within 0.1 eV of the edge.", "Values are capped at 50 mₑ. A heavier mass is only rough, and the interpolation's noise can make it far too light.", "Coordinates of k are in the reciprocal axes of the conventional cell.", "The remaining notes are on the crystal's structure and ground state.", "In our tests on compounds of Rh, Ir, Pd, Pt or Au with oxygen or a halogen, the gap in r²SCAN was typically 30 to 50% narrower than HSE06's, which may itself be too wide."], "caution": "Some of these results are doubtful; see the notes after them.", "structure": {"cell": {"a": 16.832, "b": 3.09, "c": 5.203, "beta": 90.39}, "sites": [["Mg", "2a", 0, 0, 0], ["Mg", "4i", 0.1847, 0, 0.3356], ["Pd", "2d", 0, 0.5, 0.5], ["B", "4i", 0.3508, 0, 0.1585], ["O", "4i", 0.0591, 0, 0.3428], ["O", "4i", 0.3086, 0, 0.3801], ["O", "4i", 0.3227, 0, 0.9169], ["O", "4i", 0.4362, 0, 0.1715]], "relaxed_in": "r²SCAN", "starting_structure": "a guess, made by putting other elements into another crystal's structure, and relaxing or resizing it with learned potentials"}, "values": {"electron_mass_mₑ": 13, "electron_masses_by_direction_mₑ": {"along b": 5.2, "at 13° from c": 34, "at 13° from the normal to the bc plane": "over 50"}, "electron_density_of_states_mass_mₑ": 18, "effective_density_of_conduction_states_at_300_K_per_cm3": 1.9e+21, "conduction_bottom_at": "near k = (0, 0.39, 0)", "distance_to_the_next_conduction_band_eV": 0.2, "hole_mass_mₑ": 1.8, "hole_masses_by_direction_mₑ": {"at 37° from the normal to the bc plane": 1.2, "at 37° from c": 1.7, "along b": 3.6}, "hole_density_of_states_mass_mₑ": 1.9, "effective_density_of_valence_states_at_300_K_per_cm3": 6.6e+19, "valence_top_at": "Γ", "distance_to_the_next_valence_band_eV": 0.3}, "ground_state": {"method": "r²SCAN", "program": "dft", "energy_above_hull_meV_per_atom": 0, "magnetic_order": "none"}, "notes_on_the_results": {"notes": ["Electrons, whose edge lies at a point near k = (0, 0.39, 0): 5.15 mₑ along b, 34.1 at 13° from c and 140 at 13° from the normal to the bc plane, with a harmonic mean of 13.0. Their density-of-states mass, with all bands and valleys, is 17.9 mₑ. At the edge's own wavevector, the next band lies 0.33 eV higher. Among the states within 0.1 eV of the edge, that vertical distance falls to about 0.20 eV."], "on_the_method": {"known_error": "We have no test on bands as narrow as its electrons', whose masses depend strongly on the functional, and whose real carriers often hop as small polarons."}}, "run_times": {"this_property": ["r²SCAN single point with band energies, 5 runs (14 atoms, 80 k-points): from 6 s (bands at 104 k-points) to 24 s (bands at 298 k-points) on 16 vCPUs, summing to 55 s.", "r²SCAN single point with band energies (14 atoms, 80 k-points, bands at 1 k-point): 6 s on 4 vCPUs (AMD EPYC).", "BoltzTraP2, band interpolation and Boltzmann transport (14 atoms, 4 bands, 620 irreducible k-points): 8 s on 4 vCPUs (Intel Xeon).", "Together these used 16 vCPU-minutes."]}}